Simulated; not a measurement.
{"material": "P-4m2 Si₃Ge(112) [diamond structure (110)] on P-4m2 AlGaAs₂(112) [zincblende (110)]", "family": "junctions of semiconductors and insulators", "design": {"substrate": "AlGaAs2", "film": "Si3Ge", "fit": 1}, "method": "One abrupt interface between two stoichiometric slabs in vacuum, at 0 K, with the film strained to the substrate. Indices are on the axes of each space group's standard setting. Each crystal was relaxed beforehand in r²SCAN+rVV10 in VASP. The learned potential PET-MAD ranked its faces and endings, and with D3 chose the arrangement, and but for magnetic metals and some other magnets set the film's thinning and inner displacements and each slab's far face, which DFT holds as they are. r²SCAN+rVV10 in our DFT code (PAW, 480 eV, dipole correction) relaxed up to 6 Å on each side of the interface, and the same atoms of each slab alone, for up to three pairs of endings. The values are those of the pair with the highest work of separation less the cost of its two cuts, which is the potential's less what the bare slabs gain in DFT. Band edges are those of the unstrained bulk crystals in HSE06, plus any spin–orbit shift from r²SCAN in VASP, lined up by the atoms' potentials in each slab's middle, and followed to the interface along any field there.", "check_against_measurements": {"summary": "The valence offsets were compared with published measurements on 103 pairs, whatever face was measured, and the conduction offsets on 40, many of them derived from measured gaps. They were 0.91 and 0.93 eV off (root mean square). Half of the valence offsets were within 0.38 eV, but 19 missed by over 1 eV, and the worst by 3.9 eV. Sorted afterwards, those with a face that is said to be made neutral by a partly filled plane, or with a warning of a field, did no better than predicting no change, and those with a gap of over 6 eV were about 1.2 eV off. The work and the dipole are unchecked. About a fifth of the library was added after this comparison: most of its magnets, ordered alloys and semimetals, every crystal of over 24 atoms, and those with Pr, Nd or a noble gas.", "properties": {"valence offset": {"bar": "missed, with a mean error in a change of 0.92 eV, against a bar of 0.35 and 1.76 for predicting no change", "least_change_taken_as_resolved": "0.95 eV"}, "conduction offset": {"bar": "missed, with a mean error in a change of 0.70 eV, against a bar of 0.35 and 1.42 for predicting no change", "least_change_taken_as_resolved": "0.95 eV"}}}, "warnings": ["AlGaAs₂ is a small ordered cell, which stands for a crystal whose mixed atoms are usually disordered. Its gap and band edges may differ from a random one's by a few tenths of an eV.", "Si₃Ge is a small ordered cell, which stands for a crystal whose mixed atoms are usually disordered. Its gap and band edges may differ from a random one's by a few tenths of an eV.", "Nothing tests how far the two crystals would react in time, or whether this interface could be grown. Other faces, endings or oxygen contents can give very different values."], "substrate": {"formula": "AlGaAs2", "space_group": "P-4m2", "lattice_lengths_A": [3.996, 3.996, 5.672], "face": "(112)", "cells_in_the_ending": 1, "outer_planes_before_relaxing": "AlGaAs₂, AlGaAs₂ at 2.0 Å", "on_the_relaxed_bare_face": "each element's outermost atom lies at a depth of 0.0 Å for As, 0.7 Å for Ga and 0.7 Å for Al", "hse06_gap_eV": 1.75, "r2scan_rvv10_gap_without_spin_orbit_coupling_eV": 1.46, "spin_orbit_coupling_included": true, "bare_ionisation_energy_eV": 5.47, "bare_electron_affinity_eV": 3.72}, "film": {"formula": "Si3Ge", "space_group": "P-4m2", "lattice_lengths_A": [3.868, 3.868, 5.496], "face": "(112)", "cells_in_the_ending": 1, "outer_planes_before_relaxing": "Si₃Ge, Si₃Ge at 2.0 Å", "on_the_relaxed_bare_face": "each element's outermost atom lies at a depth of 0.0 Å for Ge and 0.2 Å for Si", "note": "The lattice lengths are the unstrained crystal's, and the bare levels the strained film's.", "hse06_gap_eV": 0.82, "r2scan_rvv10_gap_without_spin_orbit_coupling_eV": 0.47, "spin_orbit_coupling_included": true, "bare_ionisation_energy_eV": 5.41, "bare_electron_affinity_eV": 4.59}, "fit": "1 cell of Si₃Ge(112) on 1 of AlGaAs₂(112), with [1-10] along [1-10], in 45.2 Å² and 96 atoms; the film is strained by +3.3% and +3.2% in the plane and −1.5% along its normal", "values": {"valence_offset_eV": 0.33, "conduction_offset_eV": -0.59, "work_of_separation_J_per_m2": 2.35, "shortest_distance_across_A": 2.39, "interface_dipole_eV": 0.28, "alignment": "straddling (type I), with the lower conduction edge in Si₃Ge and the higher valence edge in Si₃Ge"}, "standard_errors": {}, "definitions": {"valence_offset_eV": "The film's valence edge less the substrate's.", "conduction_offset_eV": "The film's conduction edge less the substrate's.", "work_of_separation_J_per_m2": "The energy to part the interface into two relaxed slabs, with the film still strained.", "shortest_distance_across_A": "The shortest distance between an atom of the substrate and one of the film.", "interface_dipole_eV": "How far joining raises the film's levels against the substrate's, from where a common vacuum level puts them."}, "search": ["the learned potential PET-MAD, with D3's dispersion, relaxed 32 placings, and has a work of separation of 2.35 J/m² for this one", "AlGaAs₂ ends, before relaxing and in one cell of its face, in AlGaAs₂, AlGaAs₂ at 2.0 Å", "Si₃Ge ends, before relaxing and in one cell of its face, in Si₃Ge, Si₃Ge at 2.0 Å", "AlGaAs₂'s indices are on its ordered cell's axes, and its (112) is the (110) face of its parent zincblende", "Si₃Ge's indices are on its ordered cell's axes, and its (112) is the (110) face of its parent diamond structure", "the far face of Si₃Ge, away from the interface, is capped with hydrogen, which the count of atoms includes"], "other_endings": [], "bonding": "shortest distance across 2.39 Å (Si–As, the film's atom first); contacts within 1.17 times their covalent radii and 0.7 Å of both atoms' shortest: Si–As 4.4 per nm² at 2.39 Å, Si–Ga 2.2 per nm² at 2.41 Å, Ge–Al 2.2 per nm² at 2.46 Å", "structure": {"cell_A": [[5.651, 0.0, 0.0], [0.0, 8.007, 0.0], [0.0, 0.0, 57.6]], "symbols": "As Ga Al As As Ga Al As As Ga Al As As Ga Al As As Ga Al As As Ga Al As As Ga Al As As Ga Al As As Ga Al As As Ga Al As As Ga Al As Si Ge Si Si Si Ge Si Si Si Ge Si Si Si Ge Si Si Si Ge Si Si Si Ge Si Si Si Ge Si Si Si Ge Si Si Si Ge Si Si Si Ge Si Si Si Ge Si Si Si Ge Si Si H H H H", "substrate_atoms": 44, "positions_from_the_learned_potential_A": [[4.04, 1.96, 6.6], [5.23, 3.95, 7.28], [5.23, 7.97, 7.27], [4.07, 5.96, 6.61], [1.42, 7.96, 8.84], [2.84, 1.95, 8.76], [2.84, 5.96, 8.73], [1.42, 3.96, 8.86], [4.21, 5.95, 10.8], [5.63, 7.95, 10.85], [5.64, 3.96, 10.85], [4.22, 1.96, 10.82], [1.41, 3.95, 12.83], [2.83, 5.95, 12.83], [2.83, 1.95, 12.83], [1.41, 7.96, 12.83], [4.24, 1.96, 14.83], [0.0, 3.96, 14.83], [0.0, 7.96, 14.83], [4.24, 5.96, 14.84], [1.41, 7.97, 16.83], [2.83, 1.96, 16.84], [2.83, 5.97, 16.84], [1.41, 3.97, 16.84], [4.24, 5.97, 18.84], [0.0, 7.98, 18.84], [0.0, 3.97, 18.84], [4.24, 1.97, 18.84], [1.41, 3.98, 20.84], [2.83, 5.98, 20.84], [2.83, 1.98, 20.84], [1.41, 7.99, 20.84], [4.24, 1.97, 22.84], [5.65, 3.98, 22.83], [5.64, 7.98, 22.82], [4.24, 5.98, 22.85], [1.4, 7.97, 24.82], [2.82, 1.96, 24.84], [2.82, 5.98, 24.84], [1.41, 3.97, 24.83], [4.27, 5.99, 26.84], [0.1, 7.97, 26.89], [0.03, 3.97, 26.84], [4.27, 1.95, 26.84], [0.1, 0.04, 49.73], [4.46, 6.0, 49.71], [4.45, 2.03, 49.69], [0.15, 3.99, 49.7], [2.96, 2.03, 47.86], [1.61, 0.0, 47.86], [1.61, 4.02, 47.84], [2.98, 5.99, 47.83], [0.16, 4.03, 45.96], [4.43, 2.0, 45.95], [4.42, 6.01, 45.94], [0.16, 7.98, 45.94], [2.98, 6.04, 44.05], [1.62, 4.0, 44.04], [1.58, 0.0, 44.05], [2.98, 1.96, 44.04], [0.16, 0.03, 42.14], [4.44, 6.0, 42.14], [4.41, 1.99, 42.14], [0.16, 3.96, 42.13], [2.98, 2.02, 40.24], [1.62, 7.99, 40.23], [1.58, 3.98, 40.23], [2.98, 5.95, 40.22], [0.16, 4.01, 38.33], [4.44, 1.98, 38.32], [4.41, 5.98, 38.32], [0.16, 7.94, 38.31], [2.98, 6.01, 36.42], [1.62, 3.97, 36.41], [1.58, 7.97, 36.41], [2.98, 1.93, 36.4], [0.16, 8.0, 34.51], [4.44, 5.96, 34.5], [4.41, 1.95, 34.5], [0.16, 3.92, 34.49], [2.98, 1.99, 32.6], [1.61, 7.97, 32.59], [1.59, 3.96, 32.6], [2.98, 5.94, 32.57], [0.18, 3.99, 30.71], [4.44, 1.97, 30.68], [4.43, 5.96, 30.69], [0.15, 7.94, 30.67], [2.95, 5.99, 28.83], [1.57, 3.98, 28.76], [1.58, 7.96, 28.8], [2.92, 1.95, 28.8], [0.9, 0.04, 50.99], [3.62, 5.98, 51.0], [3.67, 2.06, 50.97], [0.95, 3.99, 50.96]], "relaxed_positions_A": [[4.04, 1.96, 6.6], [5.23, 3.95, 7.28], [5.23, 7.97, 7.27], [4.07, 5.96, 6.61], [1.42, 7.96, 8.84], [2.84, 1.95, 8.76], [2.84, 5.96, 8.73], [1.42, 3.96, 8.86], [4.21, 5.95, 10.8], [5.63, 7.95, 10.85], [5.64, 3.96, 10.85], [4.22, 1.96, 10.82], [1.41, 3.95, 12.83], [2.83, 5.95, 12.83], [2.83, 1.95, 12.83], [1.41, 7.96, 12.83], [4.24, 1.96, 14.83], [0.0, 3.96, 14.83], [0.0, 7.96, 14.83], [4.24, 5.96, 14.84], [1.41, 7.97, 16.83], [2.83, 1.96, 16.84], [2.83, 5.97, 16.84], [1.41, 3.97, 16.84], [4.24, 5.97, 18.84], [0.0, 7.98, 18.84], [0.0, 3.97, 18.84], [4.24, 1.97, 18.84], [1.41, 3.98, 20.84], [2.83, 5.98, 20.84], [2.83, 1.98, 20.84], [1.41, 7.99, 20.84], [4.24, 1.97, 22.84], [5.65, 3.98, 22.83], [5.65, 7.98, 22.83], [4.24, 5.98, 22.85], [1.4, 7.97, 24.82], [2.82, 1.96, 24.84], [2.82, 5.98, 24.84], [1.41, 3.97, 24.83], [4.27, 5.99, 26.84], [0.11, 7.97, 26.91], [0.04, 3.97, 26.86], [4.26, 1.95, 26.84], [0.1, 0.04, 49.76], [4.46, 6.01, 49.75], [4.45, 2.04, 49.73], [0.15, 4.0, 49.73], [2.96, 2.04, 47.9], [1.61, 0.01, 47.9], [1.61, 4.02, 47.88], [2.98, 6.0, 47.87], [0.16, 4.04, 46.0], [4.43, 2.01, 45.99], [4.42, 6.02, 45.98], [0.16, 7.99, 45.98], [2.98, 6.05, 44.09], [1.61, 4.01, 44.08], [1.58, 0.01, 44.08], [2.98, 1.97, 44.07], [0.16, 0.04, 42.18], [4.44, 6.0, 42.17], [4.41, 2.0, 42.17], [0.16, 3.96, 42.16], [2.98, 2.03, 40.27], [1.61, 8.0, 40.26], [1.58, 3.99, 40.27], [2.98, 5.96, 40.26], [0.16, 4.02, 38.36], [4.44, 1.98, 38.36], [4.41, 5.98, 38.36], [0.16, 7.95, 38.35], [2.98, 6.01, 36.46], [1.61, 3.97, 36.45], [1.58, 7.98, 36.45], [2.98, 1.93, 36.44], [0.16, 8.01, 34.55], [4.44, 5.97, 34.54], [4.41, 1.96, 34.54], [0.16, 3.93, 34.53], [2.99, 1.99, 32.63], [1.61, 7.97, 32.63], [1.59, 3.96, 32.63], [2.98, 5.94, 32.6], [0.17, 3.99, 30.73], [4.44, 1.97, 30.7], [4.43, 5.96, 30.7], [0.16, 7.94, 30.7], [2.96, 5.98, 28.84], [1.58, 3.98, 28.78], [1.58, 7.96, 28.81], [2.92, 1.95, 28.82], [0.9, 0.04, 51.02], [3.62, 5.99, 51.04], [3.67, 2.07, 51.0], [0.95, 4.0, 51.0]], "largest_force_eV_per_A": 0.013}, "run_times": ["structure search with the learned potential PET-MAD and D3 (96 atoms): 176 s on 16 vCPUs (AMD EPYC).", "r²SCAN+rVV10 potentials and edges of a bulk crystal in our DFT code, 2 runs (4 atoms): 4 to 7 s each on 16 vCPUs (AMD EPYC, Intel Xeon).", "HSE06 band edges of a bulk crystal in our DFT code, 2 runs (4 atoms): 7 to 9 s each on 16 vCPUs (AMD EPYC).", "r²SCAN+rVV10 relaxation of a slab in our DFT code, 3 runs (44 to 96 atoms): 49 to 147 s each on 16 vCPUs (Intel Xeon).", "r²SCAN+rVV10 single point of a slab in our DFT code, 3 runs (44 to 96 atoms): 30 to 141 s each on 16 vCPUs (AMD EPYC, Intel Xeon)."]}